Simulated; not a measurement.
{"film": "amorphous In–Ga–Zn oxide (In:Ga:Zn = 5:1:6)", "defect": "an added N₂ molecule", "series": "N₂ molecules in amorphous In–Ga–Zn oxide (In:Ga:Zn = 5:1:6), from site to site", "method": "Plane-wave PAW DFT in our DFT code, at the one k-point (¼, ¼, ¼) and at the film's own fixed lattice. r²SCAN found the structures, with the middle of a smooth cutoff at 330 eV in the searches and then at 540 eV. HSE06, DD-PBE0 and HISS are single points at those structures, at 510 eV. DD-PBE0 has 1/ε∞ = 0.256 of exact exchange, by the film's calculated ε∞, and HISS is a double range-separated hybrid. An even number of electrons was relaxed without spin, and then tested for a lower magnetic state in r²SCAN, but not in the hybrids. \"HSE06, relaxed\" is no single point, but has each structure converged again in HSE06. At each charge DFT relaxed starting structures about the site. Where a first round of those gave a form of the wanted sort, with an even number of electrons, a learned potential proposed more. The lowest form of that sort was taken, which needn't be the lowest in the cell. Where hops were searched, it then settled, step by step, into any lower minimum that it reaches with its charge kept, either over less than 0.2 eV or, if that minimum is no hop away, by a way no higher than its lowest hop. The film wasn't annealed about it. Only whole, neutral N₂ was searched. The first starts lay within about 3.5 Å of the chosen O, and were followed wherever they relaxed to. No dispersion correction was added, which would lower a molecule's energy in the film. Its turning and rattling are treated as harmonic vibrations, which is crude in a wide void. A formation energy counts from the free molecule at rest. The edges are from a 2×2×2 mesh through Γ. Electrons that spread over more than a quarter of the atoms are the band's, and give no value. Atoms' charges and spins, lengths and harmonic wavenumbers are r²SCAN's, the last with all but the defect's own atoms held. A free energy adds the ideal gases, those atoms' modes and an O₂'s spin states, less the chosen O's three modes for each O of the film that those atoms include or replace, and no other change in the film's vibrations or edges. To see whether the glass itself had relaxed, each of r²SCAN's forms was undone and relaxed, which can miss a gain. A form one hop away wasn't, and may include one. It's the end of a hop that was recorded, and others may end lower. In, Ga and Zn count as bonded to O, F or N within 2.65, 2.35 and 2.5 Å, and to Cl within 0.35 more. Two anions are bonded within 2.1 Å, or 2.3 with Cl. A metal's count of O leaves out an added O₂. Its bond to O is broken or made if it passes that length by 0.15 Å on both sides. Coordinates are in Å from the middle of the defect's anions, or from the O that has most of a lone hole, as are a form's distances to the chosen site and to other forms. The film's change leaves out any atom that is added or taken out, with its bonds.", "film's_making": "The film is modelled by 7 cubic, periodic and stoichiometric cells of 162 atoms, with no surface and no hydrogen of their own. A learned potential cooled each from a melt, at 10 K/ps from 1,900 to 700 K, at no pressure. 1 more of this film's cells was dropped for beginning to crystallise. r²SCAN relaxed the cells to zero pressure, though a cube keeps a shear stress of about 1 GPa, and aged them: it put a vacancy (neutral, and +2) or a proton at each O, or a hydride beside each metal atom, relaxed, undid that and relaxed again, and kept any form that was over 0.04 eV lower with no O–O or metal–metal bond. A wider search can still find lower ones. A sputtered or ALD film isn't made so, and its structure may differ.", "known_errors": "At 30 sites of ten such defects in three compositions, r²SCAN's search was repeated with up to twice the starts and other random shakes. Of their 55 forms, 51 kept their energy within 0.05 eV. The other four differed by 0.3 to 0.5 eV (20 to 35% of r²SCAN's mean gap), two each way, so a search can miss a lower form. In cells four times as large, relaxed again in r²SCAN at the lower cutoff and with no new search, 55 formation energies moved by 0.13 eV, and 39 levels by 0.12 (root mean squares; both about 9% of that gap). Those of charged added O, of two holes and of two trapped electrons moved by up to 0.5. At the same structures, 16 r²SCAN levels differed in VASP by 0.04 eV, and 47 formation energies by 0.08 (root mean squares; 3 and 6% of that gap).", "lab_check": "No energy or level of this defect in an amorphous film was compared with a measurement, so those and their trends with composition are unchecked.", "cell": {"atoms": "In30 Ga6 Zn36 O90", "side_Å": 12.76, "film's_density_g/cm³": 6.14}, "site": "cell 2, site 90, an O that was chosen beside its cell's widest void", "cell's_gap_eV": {"r²SCAN": 1.1, "HSE06": 2.17, "DD-PBE0": 2.92, "HISS": 3.07, "HSE06, relaxed": 2.24}, "charges": [{"charge": "0", "starting_structures": "27", "it_is": "an N₂ molecule", "bonds": ["N–N at 1.096 Å"], "its_anions": [{"atom": "N", "its_metals_(and_how_many_O_each_has)": "none", "Bader_charge_e": -0.05}, {"atom": "N", "its_metals_(and_how_many_O_each_has)": "none", "Bader_charge_e": -0.05}], "from_the_chosen_site_Å": 1.99, "film's_change": {"furthest_move": "Zn by 1.32 Å", "move_over_0.5_Å": "5 Zn and 3 O", "bonds_broken": "7 Zn–O", "bonds_made": "1 In–O and 7 Zn–O"}, "its_own_atoms'_wavenumbers_cm⁻¹": [2358, 234, 227, 196, 161, 126], "formation_energy_eV": {"r²SCAN": 0.92, "HSE06": 1.33, "DD-PBE0": 1.31, "HISS": 1.12, "HSE06, relaxed": 1.34}, "to_add_for_a_free_energy_eV": {"against": "1 bar of N₂"}}], "notes": ["At charge 0, this is the form into which it settled while its hops were searched, 0.05 eV under the first search's lowest in r²SCAN.", "At charge 0, the film doesn't go back once the defect is undone, but in r²SCAN stays 0.38 eV over where it began."], "note_on_the_runs": "A run of rough relaxations has up to four, with the time of all and the steps of the longest.", "run_times": ["rough r²SCAN relaxations of a search, in our DFT code, 9 runs (162 to 164 atoms): 121 to 1,387 s each on 4 vCPUs (AMD EPYC, Intel Xeon).", "relaxations with a learned potential, and not DFT (164 atoms): 6 s on one shared H100.", "r²SCAN relaxation and single point, in our DFT code, 4 runs (162 to 164 atoms): 132 to 547 s each on 8 vCPUs (AMD EPYC, Intel Xeon).", "single points in HSE06, DD-PBE0, HISS, with the search for lower states, in our DFT code (164 atoms): 60 s on one H100.", "HSE06 relaxation and single point, in our DFT code (164 atoms): 36 s on one H100.", "r²SCAN force constants by finite differences, in our DFT code, 3 runs (162 to 164 atoms): 249 to 884 s each on 8 vCPUs (AMD EPYC, Intel Xeon).", "the molecule N₂ in each method, with its modes, in our DFT code (2 atoms): 102 s on 8 vCPUs (AMD EPYC).", "single points in HSE06, DD-PBE0, HISS, with the search for lower states, in our DFT code (164 atoms): 876 s on 16 vCPUs (AMD EPYC).", "HSE06 relaxation and single point, in our DFT code (164 atoms): 1,253 s on 16 vCPUs (Intel Xeon).", "rough r²SCAN relaxations of a search, in our DFT code (162 atoms): 50 s on 8 vCPUs (AMD EPYC).", "single points in HSE06, DD-PBE0, HISS, with the search for lower states, in our DFT code (162 atoms): 48 s on one H200.", "HSE06 relaxation and single point, in our DFT code (162 atoms): 25 s on one H200.", "single points in r²SCAN, HSE06, DD-PBE0, HISS, with the search for lower states, in our DFT code (162 atoms): 124 s on one H200.", "single points in HSE06, with the search for lower states, in our DFT code (162 atoms): 35 s on one H200."]}